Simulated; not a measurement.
{"material": "Imm2 Cu₂GeTe₃(010) on Pnnm RuP₂(101)", "family": "metals on semiconductors and insulators", "design": {"substrate": "RuP2", "film": "Cu2GeTe3", "fit": 1}, "method": "One abrupt interface between two stoichiometric slabs in vacuum, at 0 K, with the film strained to the substrate. Indices are on the axes of each space group's standard setting. Each crystal was relaxed beforehand in r²SCAN+rVV10 in VASP. The learned potential PET-MAD ranked its faces and endings, and with D3 chose the arrangement, and but for magnetic metals and some other magnets set the film's thinning and inner displacements and each slab's far face, which DFT holds as they are. r²SCAN+rVV10 in our DFT code (PAW, 480 eV, dipole correction) relaxed up to 6 Å on each side of the interface, and the same atoms of each slab alone, for up to three pairs of endings. The values are those of the pair with the highest work of separation less the cost of its two cuts, which is the potential's less what the bare slabs gain in DFT. Band edges are those of the unstrained bulk crystals in HSE06, plus any spin–orbit shift from r²SCAN in VASP, lined up by the atoms' potentials in each slab's middle, and followed to the interface along any field there.", "check_against_measurements": {"summary": "The barriers were compared with published measurements on 249 pairs, whatever face was measured and with a pair's two barriers related by its measured gap, and were 0.45 eV off for electrons and 0.53 for holes (root mean square), with the largest misses on wide gaps. Their differences between two substrates under one metal beat predicting none, though for electrons only narrowly without the gaps of over 5 eV, but those between two metals on one substrate didn't: they were 0.44 eV off against 0.38, though 70% of those measured at 0.2 eV or more had the right sign. The works were compared with those of 62 pairs, mostly from liquid drops on ceramics or glass and then raised by 28% (the median by which the solid metals' calculated surface energies exceed their liquids' measured surface tensions), and were 0.76 J/m² too high on average, most of all on nitrides, SiC and diamond, and their differences were worse than predicting none (1.04 against 0.54 J/m²). The dipole is unchecked. Where two metals' barriers were calculated to differ by 0.65 eV or more, the measured difference was typically a third of that, so a ranking of metals is the calculation's, and may not hold in real contacts. The 25 electron barriers that were calculated at 0.6 eV or less, with 1.5 eV or more for holes, were 0.5 eV too low on average. About a fifth of the library was added after this comparison: most of its magnets, ordered alloys and semimetals, every crystal of over 24 atoms, and those with Pr, Nd or a noble gas. Eleven electron barriers with those metals, seven of them Cr's, were then 0.77 eV off, or 0.43 without Cr on BN, which was 2.2 eV too low. Three more were stopped unfinished.", "properties": {"electron barrier": {"bar": "missed, with an error in a change of substrate of 0.63 eV, against a bar of 0.40 and 1.31 for predicting no change", "least_change_taken_as_resolved": "0.65 eV"}, "hole barrier": {"bar": "missed, with an error in a change of substrate of 0.80 eV, against a bar of 0.40 and 1.71 for predicting no change", "least_change_taken_as_resolved": "0.8 eV"}}, "failed": {"a barrier's change between two metals on one substrate": "an error of 0.44 eV, against a bar of 0.40 and 0.38 for predicting no change", "work of separation": "an error in a change of 1.04 J/m², against a bar of 0.45 and 0.54 for predicting no change"}}, "known_limit": "Against measurements of liquid metals on crystals with a gap, this method's works of separation did worse than predicting no change. They are those of ideal, clean faces, and can be many times the measured ones, above all on diamond, SiC and nitrides.", "warnings": ["Nothing tests how far the two crystals would react in time, or whether this interface could be grown. Other faces, endings or oxygen contents can give very different values."], "caution": "Some of these results are doubtful; see the notes after them.", "substrate": {"formula": "RuP2", "space_group": "Pnnm", "lattice_lengths_A": [5.105, 5.891, 2.889], "face": "(101)", "cells_in_the_ending": 1, "outer_planes_before_relaxing": "P₂, Ru₂ at 0.4 Å, P₂ at 0.8 Å, P₂ at 2.5 Å", "on_the_relaxed_bare_face": "each element's outermost atom lies at a depth of 0.0 Å for P and 0.4 Å for Ru", "hse06_gap_eV": 1.05, "r2scan_rvv10_gap_without_spin_orbit_coupling_eV": 0.61, "spin_orbit_coupling_included": true, "bare_ionisation_energy_eV": 5.54, "bare_electron_affinity_eV": 4.5}, "film": {"formula": "Cu2GeTe3", "space_group": "Imm2", "lattice_lengths_A": [4.28, 12.592, 5.886], "face": "(010)", "cells_in_the_ending": 1, "outer_planes_before_relaxing": "CuTe, GeTe at 2.2 Å", "on_the_relaxed_bare_face": "each element's outermost atom lies at a depth of 0.0 Å for Te, 0.6 Å for Cu and 2.2 Å for Ge", "note": "The lattice lengths are the unstrained crystal's, and the bare levels the strained film's.", "bare_work_function_eV": 4.73}, "fit": "4 cells of Cu₂GeTe₃(010) on 3 of RuP₂(101), with [001] along [010], in 103.7 Å² and 210 atoms; the film is strained by +2.8% and +0.1% in the plane and −0.9% along its normal", "values": {"electron_barrier_eV": 0.62, "hole_barrier_eV": 0.42, "work_of_separation_J_per_m2": 1.2, "shortest_distance_across_A": 2.25, "interface_dipole_eV": -0.4}, "standard_errors": {"electron_barrier_eV": 0.2, "hole_barrier_eV": 0.2, "interface_dipole_eV": 0.2}, "definitions": {"electron_barrier_eV": "The substrate's conduction edge less the Fermi level.", "hole_barrier_eV": "The Fermi level less the substrate's valence edge.", "work_of_separation_J_per_m2": "The energy to part the interface into two relaxed slabs, with the film still strained.", "shortest_distance_across_A": "The shortest distance between an atom of the substrate and one of the film.", "interface_dipole_eV": "How far joining raises the film's levels against the substrate's, from where a common vacuum level puts them.", "standard_errors": "Rough allowances for tied endings, a field in a slab, charge in r²SCAN's bands or a semimetal's gap on the k-mesh. They aren't statistical, and leave out the method's own error."}, "search": ["the learned potential PET-MAD, with D3's dispersion, relaxed 32 placings, and has a work of separation of 1.13 J/m² for this one", "RuP₂ ends, before relaxing and in one cell of its face, in P₂, Ru₂ at 0.4 Å, P₂ at 0.8 Å, P₂ at 2.5 Å", "Cu₂GeTe₃ ends, before relaxing and in one cell of its face, in CuTe, GeTe at 2.2 Å"], "other_endings": [], "bonding": "shortest distance across 2.25 Å (Cu–P, the film's atom first); contacts within 1.17 times their covalent radii and 0.7 Å of both atoms' shortest: Cu–P 3.9 per nm² at 2.25–2.50 Å, Cu–Ru 3.9 per nm² at 2.63–2.86 Å, Te–P 1.9 per nm² at 2.64–2.66 Å, Te–Ru 3.9 per nm² at 2.68–3.16 Å", "structure": {"cell_A": [[0.0, 5.891, 0.0], [-17.596, 0.0, 0.0], [0.0, 0.0, 48.0]], "symbols": "P P Ru Ru P P P P Ru Ru P P P P Ru Ru P P P P Ru Ru P P P P Ru Ru P P P P Ru Ru P P P P Ru Ru P P P P Ru Ru P P P P Ru Ru P P P P Ru Ru P P P P Ru Ru P P P P Ru Ru P P P P Ru Ru P P P P Ru Ru P P P P Ru Ru P P P P Ru Ru P P P P Ru Ru P P P P Ru Ru P P P P Ru Ru P P P P Ru Ru P P P P Ru Ru P P P P Ru Ru P P P P Ru Ru P P P P Ru Ru P P P P Ru Ru P P P P Ru Ru P P P P Ru Ru P P Te Cu Ge Te Cu Te Te Cu Ge Te Cu Te Te Cu Ge Te Cu Te Te Cu Ge Te Cu Te Te Cu Ge Te Cu Te Te Cu Ge Te Cu Te Te Cu Ge Te Cu Te Te Cu Ge Te Cu Te", "substrate_atoms": 162, "positions_from_the_learned_potential_A": [[-6.91, 3.72, 7.33], [-9.84, 5.12, 7.33], [-6.13, 5.83, 7.74], [-9.07, 3.01, 7.74], [-11.26, 2.19, 7.84], [-8.33, 0.76, 7.84], [-8.34, 3.68, 9.74], [-11.27, 5.16, 9.74], [-7.62, 0.01, 10.16], [-10.56, 2.94, 10.16], [-6.89, 2.2, 10.54], [-9.82, 0.75, 10.54], [-9.78, 3.69, 12.23], [-6.85, 5.15, 12.23], [-9.06, 0.0, 12.64], [-6.13, 2.95, 12.64], [-8.34, 2.2, 13.05], [-11.27, 0.74, 13.05], [-11.2, 3.69, 14.75], [-8.27, 5.15, 14.75], [-10.48, 0.0, 15.15], [-7.55, 2.95, 15.15], [-9.76, 2.2, 15.56], [-6.83, 0.74, 15.56], [-6.76, 3.69, 17.26], [-9.69, 5.15, 17.26], [-6.04, 0.0, 17.67], [-8.97, 2.95, 17.67], [-11.18, 2.2, 18.08], [-8.25, 0.74, 18.08], [-8.18, 3.69, 19.78], [-11.12, 5.15, 19.78], [-7.46, 0.0, 20.18], [-10.39, 2.95, 20.18], [-6.74, 2.2, 20.59], [-9.67, 0.74, 20.59], [-9.61, 3.69, 22.29], [-6.67, 5.15, 22.29], [-8.89, 0.0, 22.7], [-5.95, 2.95, 22.7], [-8.16, 2.2, 23.11], [-11.1, 0.74, 23.11], [-11.04, 3.7, 24.81], [-8.12, 5.14, 24.78], [-10.31, 0.01, 25.19], [-7.4, 2.94, 25.17], [-9.59, 2.21, 25.64], [-6.67, 0.71, 25.59], [-6.58, 3.67, 27.29], [-9.54, 5.13, 27.4], [-11.78, 0.06, 27.68], [-8.77, 2.9, 27.65], [-11.03, 2.27, 28.15], [-8.08, 0.71, 28.13], [-1.04, 3.72, 7.33], [-3.98, 5.12, 7.33], [-0.27, 5.83, 7.74], [-3.2, 3.01, 7.74], [-5.4, 2.19, 7.84], [-2.46, 0.76, 7.84], [-2.48, 3.68, 9.74], [-5.41, 5.16, 9.74], [-1.76, 0.01, 10.16], [-4.69, 2.94, 10.16], [-1.02, 2.2, 10.54], [-3.95, 0.75, 10.54], [-3.91, 3.69, 12.23], [-0.98, 5.15, 12.23], [-3.19, 0.0, 12.64], [-0.26, 2.95, 12.64], [-2.47, 2.2, 13.05], [-5.41, 0.74, 13.05], [-5.34, 3.69, 14.75], [-2.4, 5.15, 14.75], [-4.62, 0.0, 15.15], [-1.68, 2.95, 15.15], [-3.9, 2.2, 15.56], [-0.96, 0.74, 15.56], [-0.89, 3.69, 17.26], [-3.83, 5.15, 17.26], [-0.17, 0.0, 17.67], [-3.11, 2.95, 17.67], [-5.32, 2.2, 18.08], [-2.39, 0.74, 18.08], [-2.32, 3.69, 19.78], [-5.25, 5.15, 19.78], [-1.6, 0.0, 20.18], [-4.53, 2.95, 20.18], [-0.88, 2.2, 20.59], [-3.81, 0.74, 20.59], [-3.74, 3.69, 22.29], [-0.81, 5.15, 22.29], [-3.02, 0.0, 22.7], [-0.09, 2.95, 22.7], [-2.3, 2.2, 23.11], [-5.23, 0.74, 23.11], [-5.17, 3.69, 24.79], [-2.24, 5.15, 24.8], [-4.44, 5.87, 25.18], [-1.52, 2.94, 25.22], [-3.75, 2.2, 25.63], [-0.78, 0.74, 25.61], [-0.79, 3.74, 27.37], [-3.71, 5.15, 27.39], [-5.89, 0.02, 27.58], [-2.96, 2.91, 27.69], [-5.11, 2.12, 27.9], [-2.21, 0.72, 28.12], [-12.78, 3.72, 7.33], [-15.71, 5.12, 7.33], [-12.0, 5.83, 7.74], [-14.93, 3.01, 7.74], [-17.13, 2.19, 7.84], [-14.2, 0.76, 7.84], [-14.21, 3.68, 9.74], [-17.14, 5.16, 9.74], [-13.49, 0.01, 10.16], [-16.42, 2.94, 10.16], [-12.75, 2.2, 10.54], [-15.68, 0.75, 10.54], [-15.64, 3.69, 12.23], [-12.71, 5.15, 12.23], [-14.92, 0.0, 12.64], [-11.99, 2.95, 12.64], [-14.2, 2.2, 13.05], [-17.14, 0.74, 13.05], [-17.07, 3.69, 14.75], [-14.14, 5.15, 14.75], [-16.35, 0.0, 15.15], [-13.41, 2.95, 15.15], [-15.63, 2.2, 15.56], [-12.69, 0.74, 15.56], [-12.63, 3.69, 17.26], [-15.56, 5.15, 17.26], [-11.9, 0.0, 17.67], [-14.84, 2.95, 17.67], [-17.05, 2.2, 18.08], [-14.12, 0.74, 18.08], [-14.05, 3.69, 19.78], [-16.98, 5.15, 19.78], [-13.33, 0.0, 20.18], [-16.26, 2.95, 20.18], [-12.61, 2.2, 20.59], [-15.54, 0.74, 20.59], [-15.47, 3.69, 22.29], [-12.54, 5.15, 22.29], [-14.75, 0.0, 22.7], [-11.82, 2.95, 22.7], [-14.03, 2.2, 23.11], [-16.96, 0.74, 23.11], [-16.91, 3.7, 24.8], [-13.96, 5.16, 24.8], [-16.16, 0.02, 25.17], [-13.24, 2.96, 25.2], [-15.44, 2.23, 25.61], [-12.51, 0.74, 25.66], [-12.52, 3.74, 27.33], [-15.42, 5.2, 27.35], [-0.04, 0.06, 27.61], [-14.73, 2.96, 27.65], [-16.92, 2.23, 28.07], [-13.97, 0.79, 28.11], [-0.75, 0.54, 40.67], [-16.14, 1.58, 40.01], [-0.74, 5.12, 38.46], [-16.14, 3.53, 38.44], [-16.14, 2.01, 36.37], [-0.74, 0.69, 36.28], [-16.13, 3.59, 34.31], [-0.74, 4.91, 34.32], [-16.08, 2.07, 32.17], [-0.74, 0.59, 32.25], [-1.21, 5.68, 29.93], [-3.03, 3.88, 30.2], [-5.15, 0.54, 40.67], [-2.95, 1.58, 40.01], [-5.14, 5.12, 38.46], [-2.94, 3.53, 38.44], [-2.94, 2.01, 36.37], [-5.14, 0.69, 36.28], [-2.97, 3.64, 34.36], [-5.16, 4.98, 34.27], [-2.97, 2.16, 32.21], [-5.23, 0.62, 32.18], [-5.34, 5.06, 30.12], [-7.53, 3.75, 30.12], [-9.55, 0.54, 40.67], [-7.34, 1.58, 40.01], [-9.54, 5.12, 38.46], [-7.34, 3.53, 38.44], [-7.34, 2.01, 36.37], [-9.54, 0.69, 36.28], [-7.34, 3.63, 34.38], [-9.52, 4.96, 34.3], [-7.42, 2.19, 32.23], [-9.52, 0.53, 32.16], [-9.56, 5.47, 29.74], [-11.51, 3.72, 30.31], [-13.94, 0.54, 40.67], [-11.74, 1.58, 40.01], [-13.94, 5.12, 38.46], [-11.74, 3.53, 38.44], [-11.74, 2.01, 36.37], [-13.94, 0.69, 36.28], [-11.72, 3.65, 34.44], [-13.94, 4.91, 34.34], [-11.69, 2.1, 32.38], [-13.87, 0.49, 32.21], [-13.18, 5.61, 29.91], [-16.08, 3.66, 30.03]], "relaxed_positions_A": [[-6.91, 3.72, 7.33], [-9.84, 5.12, 7.33], [-6.13, 5.83, 7.74], [-9.07, 3.01, 7.74], [-11.26, 2.19, 7.84], [-8.33, 0.76, 7.84], [-8.34, 3.68, 9.74], [-11.27, 5.16, 9.74], [-7.62, 0.01, 10.16], [-10.56, 2.94, 10.16], [-6.89, 2.2, 10.54], [-9.82, 0.75, 10.54], [-9.78, 3.69, 12.23], [-6.85, 5.15, 12.23], [-9.06, 0.0, 12.64], [-6.13, 2.95, 12.64], [-8.34, 2.2, 13.05], [-11.27, 0.74, 13.05], [-11.2, 3.69, 14.75], [-8.27, 5.15, 14.75], [-10.48, 0.0, 15.15], [-7.55, 2.95, 15.15], [-9.76, 2.2, 15.56], [-6.83, 0.74, 15.56], [-6.76, 3.69, 17.26], [-9.69, 5.15, 17.26], [-6.04, 0.0, 17.67], [-8.97, 2.95, 17.67], [-11.18, 2.2, 18.08], [-8.25, 0.74, 18.08], [-8.18, 3.69, 19.78], [-11.12, 5.15, 19.78], [-7.46, 0.0, 20.18], [-10.39, 2.95, 20.18], [-6.74, 2.2, 20.59], [-9.67, 0.74, 20.59], [-9.61, 3.69, 22.29], [-6.67, 5.15, 22.29], [-8.89, 0.0, 22.7], [-5.95, 2.95, 22.7], [-8.16, 2.2, 23.11], [-11.1, 0.74, 23.11], [-11.04, 3.71, 24.82], [-8.11, 5.13, 24.79], [-10.31, 0.02, 25.21], [-7.38, 2.94, 25.19], [-9.59, 2.21, 25.65], [-6.66, 0.73, 25.59], [-6.61, 3.68, 27.31], [-9.57, 5.13, 27.39], [-11.8, 0.06, 27.75], [-8.78, 2.91, 27.69], [-11.03, 2.27, 28.2], [-8.08, 0.73, 28.07], [-1.04, 3.72, 7.33], [-3.98, 5.12, 7.33], [-0.27, 5.83, 7.74], [-3.2, 3.01, 7.74], [-5.4, 2.19, 7.84], [-2.46, 0.76, 7.84], [-2.48, 3.68, 9.74], [-5.41, 5.16, 9.74], [-1.76, 0.01, 10.16], [-4.69, 2.94, 10.16], [-1.02, 2.2, 10.54], [-3.95, 0.75, 10.54], [-3.91, 3.69, 12.23], [-0.98, 5.15, 12.23], [-3.19, 0.0, 12.64], [-0.26, 2.95, 12.64], [-2.47, 2.2, 13.05], [-5.41, 0.74, 13.05], [-5.34, 3.69, 14.75], [-2.4, 5.15, 14.75], [-4.62, 0.0, 15.15], [-1.68, 2.95, 15.15], [-3.9, 2.2, 15.56], [-0.96, 0.74, 15.56], [-0.89, 3.69, 17.26], [-3.83, 5.15, 17.26], [-0.17, 0.0, 17.67], [-3.11, 2.95, 17.67], [-5.32, 2.2, 18.08], [-2.39, 0.74, 18.08], [-2.32, 3.69, 19.78], [-5.25, 5.15, 19.78], [-1.6, 0.0, 20.18], [-4.53, 2.95, 20.18], [-0.88, 2.2, 20.59], [-3.81, 0.74, 20.59], [-3.74, 3.69, 22.29], [-0.81, 5.15, 22.29], [-3.02, 0.0, 22.7], [-0.09, 2.95, 22.7], [-2.3, 2.2, 23.11], [-5.23, 0.74, 23.11], [-5.17, 3.69, 24.8], [-2.23, 5.14, 24.81], [-4.43, 5.87, 25.2], [-1.52, 2.94, 25.22], [-3.72, 2.18, 25.6], [-0.79, 0.73, 25.64], [-0.8, 3.7, 27.34], [-3.72, 5.12, 27.4], [-5.92, 0.04, 27.66], [-2.97, 2.87, 27.7], [-5.13, 2.1, 27.92], [-2.2, 0.7, 28.12], [-12.78, 3.72, 7.33], [-15.71, 5.12, 7.33], [-12.0, 5.83, 7.74], [-14.93, 3.01, 7.74], [-17.13, 2.19, 7.84], [-14.2, 0.76, 7.84], [-14.21, 3.68, 9.74], [-17.14, 5.16, 9.74], [-13.49, 0.01, 10.16], [-16.42, 2.94, 10.16], [-12.75, 2.2, 10.54], [-15.68, 0.75, 10.54], [-15.64, 3.69, 12.23], [-12.71, 5.15, 12.23], [-14.92, 0.0, 12.64], [-11.99, 2.95, 12.64], [-14.2, 2.2, 13.05], [-17.14, 0.74, 13.05], [-17.07, 3.69, 14.75], [-14.14, 5.15, 14.75], [-16.35, 0.0, 15.15], [-13.41, 2.95, 15.15], [-15.63, 2.2, 15.56], [-12.69, 0.74, 15.56], [-12.63, 3.69, 17.26], [-15.56, 5.15, 17.26], [-11.9, 0.0, 17.67], [-14.84, 2.95, 17.67], [-17.05, 2.2, 18.08], [-14.12, 0.74, 18.08], [-14.05, 3.69, 19.78], [-16.98, 5.15, 19.78], [-13.33, 0.0, 20.18], [-16.26, 2.95, 20.18], [-12.61, 2.2, 20.59], [-15.54, 0.74, 20.59], [-15.47, 3.69, 22.29], [-12.54, 5.15, 22.29], [-14.75, 0.0, 22.7], [-11.82, 2.95, 22.7], [-14.03, 2.2, 23.11], [-16.96, 0.74, 23.11], [-16.91, 3.71, 24.79], [-13.95, 5.16, 24.8], [-16.18, 0.01, 25.2], [-13.24, 2.96, 25.21], [-15.46, 2.22, 25.61], [-12.51, 0.76, 25.66], [-12.53, 3.73, 27.35], [-15.39, 5.19, 27.3], [-0.03, -0.0, 27.71], [-14.72, 2.96, 27.63], [-16.9, 2.2, 28.02], [-13.96, 0.8, 28.13], [-0.84, 0.56, 40.66], [-16.23, 1.6, 39.99], [-0.84, 5.15, 38.45], [-16.23, 3.56, 38.43], [-16.23, 2.03, 36.36], [-0.83, 0.71, 36.27], [-16.21, 3.59, 34.33], [-0.8, 4.92, 34.33], [-16.16, 2.27, 32.05], [-0.74, 0.62, 32.3], [-1.29, 5.67, 30.01], [-3.05, 3.81, 30.21], [-5.24, 0.56, 40.66], [-3.04, 1.6, 39.99], [-5.23, 5.15, 38.45], [-3.03, 3.56, 38.43], [-3.03, 2.03, 36.36], [-5.23, 0.71, 36.27], [-3.05, 3.67, 34.37], [-5.24, 5.02, 34.25], [-3.02, 2.15, 32.26], [-5.3, 0.62, 32.15], [-5.34, 4.94, 30.14], [-7.65, 3.9, 30.11], [-9.64, 0.56, 40.66], [-7.44, 1.6, 39.99], [-9.63, 5.15, 38.45], [-7.43, 3.56, 38.43], [-7.43, 2.03, 36.36], [-9.63, 0.71, 36.27], [-7.42, 3.64, 34.37], [-9.61, 4.96, 34.3], [-7.54, 2.23, 32.18], [-9.69, 0.55, 32.19], [-9.73, 5.67, 29.69], [-11.53, 3.75, 30.35], [-14.04, 0.56, 40.66], [-11.84, 1.6, 39.99], [-14.03, 5.15, 38.45], [-11.83, 3.56, 38.43], [-11.83, 2.03, 36.36], [-14.03, 0.71, 36.27], [-11.82, 3.66, 34.43], [-14.04, 4.93, 34.34], [-11.87, 2.1, 32.36], [-14.04, 0.47, 32.2], [-13.35, 5.46, 29.91], [-16.24, 4.01, 29.84]], "largest_force_eV_per_A": 0.074}, "notes_on_the_results": {"warnings": ["Alone, the slab of RuP₂ carries a field, by which its bare levels were moved 0.14 eV.", "Alone, the slab of RuP₂ has states deep in its gap, as a face that isn't fully reconstructed does. Its bare levels, the dipole and the work may therefore be far from a real surface's, and so may the line-up where the crystals hardly bond.", "The Fermi level has reached r²SCAN's own valence band, whose carriers hold it back, so the barriers are less sure. The edges are read just behind the relaxed atoms."]}, "run_times": ["structure search with the learned potential PET-MAD and D3 (210 atoms): 394 s on 16 vCPUs (AMD EPYC).", "r²SCAN+rVV10 potentials and edges of a bulk crystal in our DFT code (6 atoms): 6 s on 16 vCPUs (AMD EPYC).", "HSE06 band edges of a bulk crystal in our DFT code (6 atoms): 5 s on 16 vCPUs (AMD EPYC).", "r²SCAN+rVV10 relaxation of a slab in our DFT code, 3 runs (48 to 210 atoms): 123 to 2,784 s each on 16 vCPUs (AMD EPYC, Intel Xeon).", "r²SCAN+rVV10 single point of a slab in our DFT code (210 atoms): 285 s on 60 vCPUs (Intel Xeon).", "r²SCAN+rVV10 single point of a slab in our DFT code, 2 runs (48 to 162 atoms): 55 to 191 s each on 16 vCPUs (AMD EPYC)."]}